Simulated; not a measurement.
{"series": "Adsorption of the compounds MF6 on TiN(111), with a full layer of O in the places of the next N", "what_changes": "the central atom M", "about": "These values are gathered from the members' own records, and the series may have further members that aren't given here. A pair of members is compared in the methods that have both. The methods disagree on it if two put it in opposite orders, each by more than any stated margin, and it's otherwise too close to tell if one is within that margin. Signs are counted likewise. A percentage is null where the mean size is within the margin. Agreement between methods doesn't show that they're right.", "quantities": [{"quantity": "adsorption energy, in eV", "methods_and_checks": ["Plane-wave PAW DFT, with one adsorbate in a periodic slab's cell. A learned potential proposed the poses, r²SCAN+rVV10 relaxed the best, and the other functionals took its lowest structure, which they relaxed again on metals and left as it was elsewhere, so another form may be lower in them. Each value is for the lowest structure found in which the adsorbate stays whole, counted from the clean slab and the free adsorbate, and is negative for binding. A member that reacted in every start, or in effect in its lowest structure, is missing. Reactions weren't searched for and no barrier was calculated, so a member with no remark on a lower product may be only metastable too. Members can also differ in their cell, as each one's coverage shows, and unlike surfaces in their slab's thickness and in how fully they're ended."], "members": [{"member": "SF6", "note": "1.1 per nm²; no bond to the surface; the search also met a lower product of a reaction, at -3.30 eV in r²SCAN+rVV10; its class is unchecked against measurements", "r²SCAN+rVV10": -0.27, "rev-vdW-DF2": -0.2, "vdW-DF2": -0.23}, {"member": "MoF6", "note": "1.1 per nm²; Mo bonded to the surface's Ti at 2.52 Å, with 3 Ti–N bonds of the slab opened, in effect an addition, in which its F atoms have largely pulled a Ti out of the surface; its class is unchecked against measurements", "r²SCAN+rVV10": -1.65, "rev-vdW-DF2": -1.07, "vdW-DF2": -2.12}, {"member": "WF6", "note": "1.1 per nm²; W bonded to the surface's Ti at 2.51 Å, with 3 Ti–N bonds of the slab opened; its class is unchecked against measurements", "r²SCAN+rVV10": -0.55, "rev-vdW-DF2": -0.07, "vdW-DF2": -1.03}], "agreement": {"margin": 0.05, "all methods": {"on_each_member's_sign": {"agree": 3, "disagree": 0}, "on_each_pair's_order": {"agree": 2, "disagree": 1}}, "rev-vdW-DF2 against r²SCAN+rVV10": {"on_each_member's_sign": {"agree": 3, "disagree": 0}, "on_each_pair's_order": {"agree": 2, "disagree": 1}, "mean_difference": 0.377, "mean_absolute_difference_as_percent_of_the_mean_size": 45.7, "mean_absolute_difference_in_changes_between_members_as_percent_of_their_mean_size": 37.0}, "vdW-DF2 against r²SCAN+rVV10": {"on_each_member's_sign": {"agree": 3, "disagree": 0}, "on_each_pair's_order": {"agree": 3, "disagree": 0}, "mean_difference": -0.303, "mean_absolute_difference_as_percent_of_the_mean_size": 40.1, "mean_absolute_difference_in_changes_between_members_as_percent_of_their_mean_size": 37.7}}}]}